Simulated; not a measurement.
{"formula": "V12WSi3", "space_group": "Pmmm", "property": "Bader charges", "method": {"name": "r²SCAN, with Bader's analysis of the density", "program": "our DFT code", "known_error": "In our tests on over 100 crystals, our DFT code's and VASP's mean charges of an element differed by 0.01 e in the median, and by about 0.3 e at most, in perchlorates, where our DFT code's match a calculation with all the electrons."}, "notes": ["Sites are numbered by element in the order of the structure's list, and are given only where an element's atoms differ by 0.05 e or more.", "A Bader charge is not an oxidation state: in a salt it's usually smaller, and in an alloy it also counts how the atoms share the space.", "Our own script averages the atoms' charges, and gives any maximum of the density on a bond between two like atoms of a non-metal or metalloid to those atoms.", "Electrons between the atoms, as in an electride, count as an atom's unless the density has a maximum there.", "The values leave out spin–orbit coupling."], "values": {"mean_charges_e": {"V": 0.5, "W": -1.67, "Si": -1.46}, "charges_of_unlike_sites_e": {"V1": 0.51, "V2": 0.51, "V3": 0.53, "V4": 0.46, "V5": 0.51}, "mean_basin_volumes_Å3": {"V": 11.3, "W": 21.2, "Si": 17.8}}, "structure": {"cell": {"a": 4.693, "b": 4.745, "c": 9.418}, "sites": [["V", "2i", 0.2494, 0, 0], ["V", "2j", 0.2569, 0, 0.5], ["V", "2r", 0, 0.5, 0.1278], ["V", "2r", 0, 0.5, 0.3744], ["V", "4v", 0.5, 0.2512, 0.2546], ["W", "1f", 0.5, 0.5, 0], ["Si", "1h", 0.5, 0.5, 0.5], ["Si", "2q", 0, 0, 0.2523]], "relaxed_in": "r²SCAN", "starting_structure": "a guess, made by putting other elements into a structure that a learned potential had relaxed, and scaling its cell"}, "ground_state": {"method": "r²SCAN", "program": "our DFT code", "energy_above_hull_meV_per_atom": 22, "magnetic_order": "none"}, "run_times": {"this_property": ["Our DFT code, r²SCAN single point with Bader charges (16 atoms, 448 k-points): 43 s on 16 vCPUs (Intel Xeon)."]}}